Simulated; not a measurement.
{"series": "Pairs of C on a site of O with a defect on a site of Hf in polar orthorhombic HfO2, at the charge +3", "what_changes": "the partner", "about": "These values are gathered from the members' own records, and the series may have further members that aren't given here. A pair of members is compared in the methods that have both. The methods disagree on it if two put it in opposite orders, each by more than any stated margin, and it's otherwise too close to tell if one is within that margin. Signs are counted likewise. A percentage is null where the mean size is within the margin. Agreement between methods doesn't show that they're right.", "quantities": [{"quantity": "the relaxation volume with the Fermi level tied to the conduction band's edge, in Å³", "methods_and_checks": ["Plane-wave PAW DFT, from supercells' stresses, with each method on its own lattice. Against measurements, and as a share of their mean size, HSE06 missed the volumes of 12 dopants in Si, Ge, GaAs and diamond by 20% on average, the pressure shifts of 16 levels in Si, Ge, GaAs and InP by 19%, and the traceless dipoles of 6 defects in Si and diamond by 26%, with every clear sign right. Most of those levels' shifts are largely the band's own. No other host was checked, and so no oxide or nitride."], "members": [{"member": "Sc on a site of Hf", "HSE06": 12.9, "DD-r²SCAN": 13.3, "r²SCAN": 13.5}, {"member": "Ta on a site of Hf", "HSE06": 8.7, "DD-r²SCAN": 9.3, "r²SCAN": 9.7}], "agreement": {"margin": 0.7, "all methods": {"on_each_member's_sign": {"agree": 2, "disagree": 0}, "on_each_pair's_order": {"agree": 1, "disagree": 0}}, "DD-r²SCAN against HSE06": {"on_each_member's_sign": {"agree": 2, "disagree": 0}, "on_each_pair's_order": {"agree": 1, "disagree": 0}, "mean_difference": 0.5, "mean_absolute_difference_as_percent_of_the_mean_size": 4.6, "mean_absolute_difference_in_changes_between_members_as_percent_of_their_mean_size": 4.8}, "r²SCAN against HSE06": {"on_each_member's_sign": {"agree": 2, "disagree": 0}, "on_each_pair's_order": {"agree": 1, "disagree": 0}, "mean_difference": 0.8, "mean_absolute_difference_as_percent_of_the_mean_size": 7.4, "mean_absolute_difference_in_changes_between_members_as_percent_of_their_mean_size": 9.5}}}]}